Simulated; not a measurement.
{"series": "The 180° wall on (21-30), an IDB* with a kink every 2½ cells, whose step moves those kinks, in AlN with about 8% of its Al replaced, in arrangement 1", "what_changes": "the guests", "about": "These values are gathered from the members' own records, and the series may have further members that aren't given here. A pair of members is compared in the methods that have both. The methods disagree on it if two put it in opposite orders, each by more than any stated margin, and it's otherwise too close to tell if one is within that margin. Signs are counted likewise. A percentage is null where the mean size is within the margin. Agreement between methods doesn't show that they're right.", "quantities": [{"quantity": "the wall's energy, in mJ/m²", "methods_and_checks": ["Plane-wave PAW DFT at 0 K in the DFT code. The structures are r²SCAN+rVV10's, and the other methods are single points on those, scaled to their own lattices. No directly measured wall energy was found to check these against."], "members": [{"member": "B", "r²SCAN+rVV10": 273.0, "r²SCAN": 252.0, "PBEsol": 281.0, "LDA": 303.0, "HSE06": 263.0}, {"member": "Ga", "r²SCAN+rVV10": 310.0, "r²SCAN": 295.0, "PBEsol": 302.0, "LDA": 319.0, "HSE06": 298.0}, {"member": "Sc", "r²SCAN+rVV10": 259.0, "r²SCAN": 247.0, "PBEsol": 248.0, "LDA": 261.0, "HSE06": 247.0}, {"member": "Y", "r²SCAN+rVV10": 268.0, "r²SCAN": 257.0, "PBEsol": 255.0, "LDA": 270.0, "HSE06": 253.0}], "agreement": {"margin": 10.0, "all methods": {"on_each_member's_sign": {"agree": 4, "disagree": 0}, "on_each_pair's_order": {"agree": 3, "disagree": 0, "too_close_to_tell": 3}}, "r²SCAN against r²SCAN+rVV10": {"on_each_member's_sign": {"agree": 4, "disagree": 0}, "on_each_pair's_order": {"agree": 3, "disagree": 0, "too_close_to_tell": 3}, "mean_difference": -14.8, "mean_absolute_difference_as_percent_of_the_mean_size": 5.3, "mean_absolute_difference_in_changes_between_members_as_percent_of_their_mean_size": 20.9}, "PBEsol against r²SCAN+rVV10": {"on_each_member's_sign": {"agree": 4, "disagree": 0}, "on_each_pair's_order": {"agree": 4, "disagree": 0, "too_close_to_tell": 2}, "mean_difference": -6.0, "mean_absolute_difference_as_percent_of_the_mean_size": 3.6, "mean_absolute_difference_in_changes_between_members_as_percent_of_their_mean_size": 41.8}, "LDA against r²SCAN+rVV10": {"on_each_member's_sign": {"agree": 4, "disagree": 0}, "on_each_pair's_order": {"agree": 4, "disagree": 0, "too_close_to_tell": 2}, "mean_difference": 10.8, "mean_absolute_difference_as_percent_of_the_mean_size": 3.9, "mean_absolute_difference_in_changes_between_members_as_percent_of_their_mean_size": 57.6}, "HSE06 against r²SCAN+rVV10": {"on_each_member's_sign": {"agree": 4, "disagree": 0}, "on_each_pair's_order": {"agree": 4, "disagree": 0, "too_close_to_tell": 2}, "mean_difference": -12.2, "mean_absolute_difference_as_percent_of_the_mean_size": 4.4, "mean_absolute_difference_in_changes_between_members_as_percent_of_their_mean_size": 9.5}}}]}